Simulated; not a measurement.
{"material": "I4/mmm Ba₄Sb₂O(001) on I4₁/amd In₂S₃(001)", "family": "junctions of semiconductors and insulators", "design": {"substrate": "In2S3", "film": "Ba4Sb2O", "fit": 1}, "method": "One abrupt interface between two stoichiometric slabs in vacuum, at 0 K, with the film strained to the substrate. Indices are on the axes of each space group's standard setting. Each crystal was relaxed beforehand in r²SCAN+rVV10 in VASP. The learned potential PET-MAD ranked its faces and endings, and with D3 chose the arrangement, and but for magnetic metals and some other magnets set the film's thinning and inner displacements and each slab's far face, which DFT holds as they are. r²SCAN+rVV10 in our DFT code (PAW, 480 eV, dipole correction) relaxed up to 6 Å on each side of the interface, and the same atoms of each slab alone, for up to three pairs of endings. The values are those of the pair with the highest work of separation less the cost of its two cuts, which is the potential's less what the bare slabs gain in DFT. Band edges are those of the unstrained bulk crystals in HSE06, plus any spin–orbit shift from r²SCAN in VASP, lined up by the atoms' potentials in each slab's middle, and followed to the interface along any field there.", "check_against_measurements": {"summary": "The valence offsets were compared with published measurements on 103 pairs, whatever face was measured, and the conduction offsets on 40, many of them derived from measured gaps. They were 0.91 and 0.93 eV off (root mean square). Half of the valence offsets were within 0.38 eV, but 19 missed by over 1 eV, and the worst by 3.9 eV. Sorted afterwards, those with a face that is said to be made neutral by a partly filled plane, or with a warning of a field, did no better than predicting no change, and those with a gap of over 6 eV were about 1.2 eV off. The work and the dipole are unchecked. About a fifth of the library was added after this comparison: most of its magnets, ordered alloys and semimetals, every crystal of over 24 atoms, and those with Pr, Nd or a noble gas.", "properties": {"valence offset": {"bar": "missed, with a mean error in a change of 0.92 eV, against a bar of 0.35 and 1.76 for predicting no change", "least_change_taken_as_resolved": "0.95 eV"}, "conduction offset": {"bar": "missed, with a mean error in a change of 0.70 eV, against a bar of 0.35 and 1.42 for predicting no change", "least_change_taken_as_resolved": "0.95 eV"}}}, "known_limit": "Our DFT code often warns that a k-mesh, which is shifted off Γ, lacks the crystal's symmetry. For 107 bulk crystals with that warning, the HSE06 gaps were within 0.1 eV of VASP's. Its effect on the slabs is untested.", "warnings": ["Only those faces of In₂S₃ that have small cells were tried, so it may have one of lower energy.", "Nothing tests how far the two crystals would react in time, or whether this interface could be grown. Other faces, endings or oxygen contents can give very different values."], "caution": "Some of these results are doubtful; see the notes after them.", "substrate": {"formula": "In2S3", "space_group": "I4_1/amd", "lattice_lengths_A": [7.643, 7.643, 32.488], "face": "(001)", "cells_in_the_ending": 1, "outer_planes_before_relaxing": "In₂S₄, In at 1.3 Å, In₂S₄ at 2.8 Å", "on_the_relaxed_bare_face": "each element's outermost atom lies at a depth of 0.0 Å for S and 0.6 Å for In", "hse06_gap_eV": 1.93, "r2scan_rvv10_gap_without_spin_orbit_coupling_eV": 1.45, "spin_orbit_coupling_included": true, "bare_ionisation_energy_eV": 6.75, "bare_electron_affinity_eV": 4.82}, "film": {"formula": "Ba4Sb2O", "space_group": "I4/mmm", "lattice_lengths_A": [5.251, 5.251, 18.231], "face": "(001)", "cells_in_the_ending": 1, "outer_planes_before_relaxing": "Ba, Sb at 0.6 Å", "on_the_relaxed_bare_face": "each element's outermost atom lies at a depth of 0.0 Å for Ba, 0.5 Å for Sb and 2.6 Å for O", "note": "The lattice lengths are the unstrained crystal's, and the bare levels the strained film's.", "hse06_gap_eV": 0.96, "r2scan_rvv10_gap_without_spin_orbit_coupling_eV": 0.91, "spin_orbit_coupling_included": true, "bare_ionisation_energy_eV": 3.7, "bare_electron_affinity_eV": 2.74}, "fit": "2 cells of Ba₄Sb₂O(001) on 1 of In₂S₃(001), with [110] along [010], in 58.4 Å² and 102 atoms; the film is strained by +2.9% and +2.9% in the plane and −1.6% along its normal", "values": {"valence_offset_eV": 1.89, "conduction_offset_eV": 0.91, "work_of_separation_J_per_m2": 0.78, "shortest_distance_across_A": 2.81, "interface_dipole_eV": -1.17, "alignment": "staggered (type II), with the lower conduction edge in In₂S₃ and the higher valence edge in Ba₄Sb₂O"}, "standard_errors": {"valence_offset_eV": 0.2, "conduction_offset_eV": 0.2, "interface_dipole_eV": 0.2}, "definitions": {"valence_offset_eV": "The film's valence edge less the substrate's.", "conduction_offset_eV": "The film's conduction edge less the substrate's.", "work_of_separation_J_per_m2": "The energy to part the interface into two relaxed slabs, with the film still strained.", "shortest_distance_across_A": "The shortest distance between an atom of the substrate and one of the film.", "interface_dipole_eV": "How far joining raises the film's levels against the substrate's, from where a common vacuum level puts them.", "standard_errors": "Rough allowances for tied endings, a field in a slab, charge in r²SCAN's bands or a semimetal's gap on the k-mesh. They aren't statistical, and leave out the method's own error."}, "search": ["the learned potential PET-MAD, with D3's dispersion, relaxed 32 placings, and has a work of separation of 0.78 J/m² for this one", "In₂S₃ ends, before relaxing and in one cell of its face, in In₂S₄, In at 1.3 Å, In₂S₄ at 2.8 Å", "Ba₄Sb₂O ends, before relaxing and in one cell of its face, in Ba, Sb at 0.6 Å"], "other_endings": [], "bonding": "shortest distance across 2.81 Å (Sb–In, the film's atom first); contacts within 1.17 times their covalent radii and 0.7 Å of both atoms' shortest: Sb–In 1.7 per nm² at 2.81 Å, Ba–S 10.3 per nm² at 3.22–3.72 Å, Ba–In 1.7 per nm² at 3.55 Å", "structure": {"cell_A": [[7.643, 0.0, 0.0], [0.0, 7.643, 0.0], [0.0, 0.0, 64.0]], "symbols": "S S In In S S In S S In In S S In S S In In S S S S In In S S In S S In In S S In S S In In S S S S In In S S In S S In In S S In S S In In S S Ba Sb Ba Ba O Sb Ba Ba Sb Ba Ba O Sb Ba Ba Sb Ba Ba O Sb Ba Ba Sb Ba Ba O Sb Ba Ba Sb Ba Ba O Sb Ba Ba Sb Ba Ba O Sb Ba", "substrate_atoms": 60, "positions_from_the_learned_potential_A": [[2.12, 3.82, 7.65], [5.52, 3.82, 7.65], [3.82, 5.73, 8.21], [3.82, 1.91, 8.21], [5.58, 7.64, 8.09], [2.06, 7.64, 8.09], [7.64, 3.82, 8.98], [3.82, 5.84, 10.74], [3.82, 1.8, 10.74], [5.81, 0.0, 10.63], [1.83, 7.64, 10.63], [0.0, 1.9, 10.63], [7.64, 5.74, 10.63], [3.82, 3.82, 12.12], [5.8, 0.0, 13.19], [1.84, 0.0, 13.19], [0.0, 1.76, 13.32], [0.0, 5.88, 13.32], [1.74, 3.82, 13.46], [5.9, 3.82, 13.46], [7.64, 2.08, 15.94], [7.64, 5.56, 15.94], [2.06, 3.82, 16.08], [5.58, 3.82, 16.08], [3.82, 5.66, 16.21], [3.82, 1.98, 16.21], [0.0, 0.0, 17.28], [1.96, 3.82, 18.73], [5.68, 3.82, 18.73], [3.82, 5.73, 18.76], [3.82, 1.91, 18.76], [5.68, 7.64, 18.79], [1.96, 7.64, 18.79], [0.0, 3.82, 20.24], [3.82, 5.8, 21.31], [3.82, 1.84, 21.31], [5.58, 0.0, 21.44], [2.06, 0.0, 21.44], [0.0, 1.74, 21.58], [0.0, 5.9, 21.58], [5.9, 7.64, 24.06], [1.74, 7.64, 24.06], [7.64, 2.06, 24.2], [7.64, 5.58, 24.2], [1.84, 3.82, 24.34], [5.8, 3.82, 24.34], [3.82, 0.23, 25.34], [0.0, 1.93, 26.94], [0.01, 5.64, 26.87], [1.91, 3.74, 26.87], [5.75, 3.74, 26.87], [3.82, 5.69, 26.61], [3.83, 1.98, 27.08], [0.0, 7.54, 28.44], [2.08, 4.09, 29.42], [5.56, 4.1, 29.42], [3.83, 6.09, 29.01], [3.82, 2.25, 30.06], [5.59, 0.12, 29.86], [2.05, 0.12, 29.86], [0.01, 2.23, 56.35], [0.01, 6.05, 55.81], [5.74, 0.32, 53.46], [1.92, 0.32, 53.46], [0.01, 2.23, 53.75], [7.64, 6.05, 50.89], [0.0, 2.23, 50.3], [0.0, 6.05, 47.41], [0.01, 2.23, 46.82], [1.91, 0.32, 44.37], [5.73, 0.32, 44.37], [0.0, 6.05, 44.37], [7.64, 2.23, 41.92], [0.0, 6.05, 41.33], [0.0, 2.23, 38.44], [0.01, 6.05, 37.85], [5.82, 0.33, 35.35], [1.84, 0.32, 35.35], [0.0, 2.23, 35.81], [0.0, 5.93, 33.12], [0.0, 2.82, 31.44], [3.83, 6.05, 56.35], [3.83, 2.23, 55.81], [1.92, 4.14, 53.46], [5.74, 4.14, 53.46], [3.83, 6.05, 53.75], [3.82, 2.23, 50.89], [3.82, 6.05, 50.3], [3.82, 2.23, 47.41], [3.83, 6.05, 46.82], [5.74, 4.14, 44.37], [1.91, 4.14, 44.37], [3.82, 2.23, 44.37], [3.82, 6.05, 41.92], [3.82, 2.23, 41.33], [3.82, 6.05, 38.44], [3.83, 2.23, 37.85], [1.87, 4.1, 35.41], [5.79, 4.11, 35.41], [3.83, 6.09, 35.2], [3.83, 2.27, 32.91], [3.83, 6.09, 32.55]], "relaxed_positions_A": [[2.12, 3.82, 7.65], [5.52, 3.82, 7.65], [3.82, 5.73, 8.21], [3.82, 1.91, 8.21], [5.58, 7.64, 8.09], [2.06, 7.64, 8.09], [7.64, 3.82, 8.98], [3.82, 5.84, 10.74], [3.82, 1.8, 10.74], [5.81, 0.0, 10.63], [1.83, 7.64, 10.63], [0.0, 1.9, 10.63], [7.64, 5.74, 10.63], [3.82, 3.82, 12.12], [5.8, 0.0, 13.19], [1.84, 0.0, 13.19], [0.0, 1.76, 13.32], [0.0, 5.88, 13.32], [1.74, 3.82, 13.46], [5.9, 3.82, 13.46], [7.64, 2.08, 15.94], [7.64, 5.56, 15.94], [2.06, 3.82, 16.08], [5.58, 3.82, 16.08], [3.82, 5.66, 16.21], [3.82, 1.98, 16.21], [0.0, 0.0, 17.28], [1.96, 3.82, 18.73], [5.68, 3.82, 18.73], [3.82, 5.73, 18.76], [3.82, 1.91, 18.76], [5.68, 7.64, 18.79], [1.96, 7.64, 18.79], [0.0, 3.82, 20.24], [3.82, 5.8, 21.31], [3.82, 1.84, 21.31], [5.58, 0.0, 21.44], [2.06, 0.0, 21.44], [0.0, 1.74, 21.58], [0.0, 5.9, 21.58], [5.9, 7.64, 24.06], [1.74, 7.64, 24.06], [7.64, 2.06, 24.2], [7.64, 5.58, 24.2], [1.84, 3.82, 24.34], [5.8, 3.82, 24.34], [3.82, 0.22, 25.38], [0.0, 1.93, 26.93], [0.0, 5.65, 26.86], [1.89, 3.75, 26.89], [5.75, 3.75, 26.89], [3.82, 5.69, 26.63], [3.82, 2.01, 27.06], [0.0, 7.53, 28.48], [2.07, 4.1, 29.44], [5.58, 4.1, 29.44], [3.82, 6.07, 29.04], [3.82, 2.28, 30.12], [5.57, 0.15, 29.85], [2.07, 0.15, 29.85], [0.01, 2.21, 56.33], [0.01, 6.02, 55.79], [5.74, 0.29, 53.44], [1.92, 0.3, 53.44], [0.01, 2.21, 53.74], [7.64, 6.03, 50.87], [0.0, 2.21, 50.28], [0.0, 6.03, 47.39], [0.01, 2.2, 46.8], [1.91, 0.29, 44.35], [5.73, 0.3, 44.35], [0.0, 6.03, 44.35], [7.64, 2.2, 41.9], [0.0, 6.03, 41.31], [0.0, 2.21, 38.42], [0.01, 6.03, 37.83], [5.82, 0.32, 35.36], [1.84, 0.32, 35.36], [0.0, 2.2, 35.79], [0.0, 5.91, 33.05], [0.0, 2.75, 31.51], [3.83, 6.03, 56.33], [3.83, 2.2, 55.79], [1.92, 4.11, 53.44], [5.74, 4.12, 53.44], [3.83, 6.03, 53.74], [3.82, 2.2, 50.87], [3.82, 6.03, 50.28], [3.82, 2.21, 47.39], [3.83, 6.03, 46.8], [5.74, 4.12, 44.35], [1.91, 4.12, 44.35], [3.82, 2.21, 44.35], [3.82, 6.03, 41.9], [3.82, 2.21, 41.31], [3.82, 6.03, 38.42], [3.83, 2.2, 37.83], [1.86, 4.1, 35.43], [5.79, 4.1, 35.43], [3.83, 6.06, 35.19], [3.83, 2.27, 32.93], [3.83, 6.06, 32.6]], "largest_force_eV_per_A": 0.01}, "notes_on_the_results": {"warnings": ["In r²SCAN's narrower gaps the two crystals' bands overlap, so charge that passes between them may make the offsets too small.", "The crystals have begun to react or mix, and the values include that. These atoms have lost at least half of their shortest bonds to their own crystal, and are bonded to the other: 1 Ba of Ba₄Sb₂O (from O to S)."]}, "run_times": ["structure search with the learned potential PET-MAD and D3 (102 atoms): 180 s on 16 vCPUs (AMD EPYC).", "r²SCAN+rVV10 potentials and edges of a bulk crystal in our DFT code, 2 runs (7 to 40 atoms): 7 to 16 s each on 16 vCPUs (AMD EPYC).", "HSE06 band edges of a bulk crystal in our DFT code (40 atoms): 16 s on 60 vCPUs (AMD EPYC).", "HSE06 band edges of a bulk crystal in our DFT code (7 atoms): 7 s on 16 vCPUs (AMD EPYC).", "r²SCAN+rVV10 relaxation of a slab in our DFT code, 3 runs (42 to 102 atoms): 30 to 301 s each on 16 vCPUs (AMD EPYC, Intel Xeon).", "r²SCAN+rVV10 single point of a slab in our DFT code, 3 runs (42 to 102 atoms): 37 to 202 s each on 16 vCPUs (AMD EPYC)."]}